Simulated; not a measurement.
{"formula": "Zr2IrPd", "space_group": "P2_1/m", "property": "orbital make-up of the electronic states", "method": {"name": "r²SCAN, with Löwdin's projections of the states", "program": "our DFT code", "known_error": "In our tests on 61 crystals, our DFT code and VASP agreed within 0.05 eV on a centre and 1 point on a share nine times in ten, but another choice of orbitals often changes a share by 10 to 60% of itself, and typically moves a centre by 0.1 eV, or by 0.3 for an early metal's d and 0.7 for a metal's p."}, "notes": ["Our DFT code projects the states on free atoms' orbitals, made orthogonal by Löwdin's method, and our own script averages over energy, so counts and shares are approximate.", "A shell's centre is the mean energy of the middle 80% of its filled states, over all its element's atoms, and its marks are the means around their 10% and 90% points. Its count includes its share of the bonds, so a formally empty shell has one too.", "Energies are from the Fermi level, and states are counted down to −12 eV, or −17 for Zr 4d. A shell may have gaps between its marks, so its centre is a mean and needn't be a level. Weight in a distant band can pull a mark far out, and the centre too.", "Densities of states are of both spins, and are converged to about 5%, except beside narrow peaks and in dips. Those at the Fermi level are averaged over about 0.1 eV, so beside a steep edge they take in its tail.", "The rest of the states lies in shells that aren't named, such as most elements' outer s, or in no orbital, as between the atoms. Most metals' empty p shells aren't projected on, so their neighbours' counts and shares take in part of that weight.", "These states are calculated without spin–orbit coupling, which would split Ir 5d."], "structure": {"cell": {"a": 5.459, "b": 4.34, "c": 6.687, "beta": 109.41}, "sites": [["Zr", "2e", 0.2096, 0.25, 0.4304], ["Zr", "2e", 0.229, 0.25, 0.9225], ["Ir", "2e", 0.678, 0.25, 0.2958], ["Pd", "2e", 0.6898, 0.25, 0.7962]], "relaxed_in": "r²SCAN", "starting_structure": "a guess, made by putting other elements into another crystal's structure, and relaxing or resizing it with learned potentials"}, "values": {"filled_shells": {"Zr 4d": {"electrons_per_atom": 2.9, "centre_eV": -2.55, "lower_mark_eV": -4.9, "upper_mark_eV": -0.3}, "Ir 5d": {"electrons_per_atom": 8.0, "centre_eV": -3.08, "lower_mark_eV": -4.6, "upper_mark_eV": -1.8}, "Pd 4d": {"electrons_per_atom": 9.2, "centre_eV": -3.82, "lower_mark_eV": -4.9, "upper_mark_eV": -2.2}}, "states_at_the_fermi_level_per_eV_per_atom": 0.72, "mean_states_per_eV_per_atom_in_ranges_from_the_fermi_level": {"−1.5 to 0 eV": 0.57, "−0.3 to 0 eV": 0.72, "0 to 0.3 eV": 0.65, "0 to 1.5 eV": 0.73}, "shares_at_the_fermi_level_percent": {"Zr 4d": 65, "Ir 5d": 8, "Pd 4d": 5, "the rest": 22}, "states_at_the_fermi_level_per_eV_per_atom_of_its_element": {"Zr 4d": 0.95, "Ir 5d": 0.24, "Pd 4d": 0.14}}, "ground_state": {"method": "r²SCAN", "program": "our DFT code", "energy_above_hull_meV_per_atom": 0, "magnetic_order": "none"}, "notes_on_the_results": {"notes": ["Within 1.5 eV of the Fermi level the density of states, per eV and atom and averaged over about 0.1 eV, is highest (1.11) at +1.25 eV. Within 1.5 eV of the Fermi level it is lowest (0.29) at −1.40 eV."]}, "run_times": {"this_property": ["Our DFT code, r²SCAN single point with density of states (8 atoms, 336 k-points, 2,145-point k-mesh for the density of states): 40 s on 16 vCPUs (AMD EPYC)."]}}